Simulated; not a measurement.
{"property": "segregation of a dopant, solute or vacancy to a planar fault", "host": "InP", "host_structure": "zinc-blende", "fault": "coherent twin boundary on (1 1 1)", "guest": "Mg on a site of In, at a charge of −1", "series": ["Guests on sites of In at the coherent twin boundary on (1 1 1) in zinc-blende InP"], "definition": "A segregation energy is that of the cell with the guest at a site, less that with it at the reference, 8.2 Å from the fault's middle. A negative one means that the fault binds the guest. The twin is a rotated one, which keeps the crystal's polarity. The cell has a uniform background of opposite charge, and no free carriers. The record is for this charge alone, which needn't be the stable one. The fault is polar: in r²SCAN an electron's potential energy steps by +0.015 eV across it, as the height rises towards the cation face. So a negative guest lies 0.015 eV higher anywhere above the fault, until free carriers screen the step. Its energies are shifted to count from the crystal on the other side, with the repeated cell's own field taken out. Every method takes r²SCAN's step, so they agree more than they otherwise would. ", "method": "r²SCAN in VASP 6.6.1, with plane waves and PAW, in a fixed periodic cell of 240 sites, in which the faults lie 17 Å apart and the guest 14.6 Å from its images. The learned potential PET-MAD, which knows no charge, relaxed 20 starts, with the guest or its neighbours pushed off each site. r²SCAN relaxed every atom, from each ideal site, shaken and without symmetry. It took the PAW files P, In and Mg, and our own optimiser moved the atoms. Any Bader charges are critic2's, on VASP's grid, and any moments are within the PAW spheres. The plane waves had a cutoff of 350 eV, with Gaussian smearing of 0.01 eV, and energies are taken to zero width. The k-mesh was 2×2×1, shifted off Γ. Each final structure was run with and without spin, unless it had closed shells and a gap of over 0.4 eV, and the lower state kept. HSE06 and PBEsol repeated the main sites as single points on r²SCAN's structures, at 350 and 350 eV. The structures were scaled by 0.998 for PBEsol, which brings the pure host to that functional's own volume. HSE06 began from r²SCAN's spin, at the one k-point (¼, ¼, ¼) and with a coarser grid for the orbitals, and its energies add r²SCAN's change from those to its own mesh and grid. There is no spin–orbit coupling, and no vibration or temperature. Neighbours are listed out to 3.14 Å, or to 1.22 times the nearest one's distance if that is more. The clean fault's and the perfect crystal's values are from smaller cells, with their own meshes and cutoffs. VASP's warning BRMIX is harmless where it comes from starting a charged cell with neutral atoms' densities.", "known_errors": "No segregation energy has been checked against a measurement. Wider or longer cells moved ten guests' energies by 0.003 eV (3%) on average, and at most by 0.019. A search with about three times the starts, and harder shakes, changed one of 32 cases drawn at random by over 0.01 eV: an interstitial H, by 0.08. None of those guests had a lone pair. Any checks and tests that are quoted were made in another program, our DFT code, on like cells. On 33 cases in semiconductors, the two programs' segregation energies differed on average by 0.005 eV (2%) in r²SCAN and 0.004 (2%) in HSE06, and at most by 0.04 of 1.5 eV.", "segregation_energy_on_the_site_nearest_the_fault's_middle_eV": {"r2SCAN": 0.0, "HSE06": -0.002, "PBEsol": 0.0}, "agreement": "Every method is within 0.01 of zero.", "lowest_site_near_the_fault": {"height_ang": -4.73, "segregation_energy_eV": {"r2SCAN": -0.002, "HSE06": -0.003, "PBEsol": -0.002}}, "sites": [{"height_ang": -1.29, "segregation_energy_eV": {"r2SCAN": 0.0, "HSE06": -0.002, "PBEsol": 0.0}, "r2SCAN": {"without_the_guest": {"stacking": "hexagonal", "neighbours_ang": "3 P at 2.576, 1 P at 2.582"}, "neighbours_ang": "4 P at 2.530", "move_off_the_site_ang": 0.01, "bader_charge_e": 1.6, "gap_on_a_mesh_that_misses_the_band_edges_eV": 1.59}}, {"height_ang": 2.15, "segregation_energy_eV": {"r2SCAN": 0.013, "HSE06": 0.011, "PBEsol": 0.012}, "r2SCAN": {"without_the_guest": {"stacking": "cubic", "neighbours_ang": "4 P at 2.574"}, "neighbours_ang": "4 P at 2.528", "move_off_the_site_ang": 0.01, "bader_charge_e": 1.6, "gap_on_a_mesh_that_misses_the_band_edges_eV": 1.59}}, {"height_ang": -4.73, "segregation_energy_eV": {"r2SCAN": -0.002, "HSE06": -0.003, "PBEsol": -0.002}, "r2SCAN": {"without_the_guest": {"stacking": "cubic", "neighbours_ang": "4 P at 2.575"}, "neighbours_ang": "4 P at 2.526", "move_off_the_site_ang": 0.0, "bader_charge_e": 1.6, "gap_on_a_mesh_that_misses_the_band_edges_eV": 1.6}}, {"height_ang": 5.58, "segregation_energy_eV": {"r2SCAN": 0.016}, "r2SCAN": {"without_the_guest": {"stacking": "cubic", "neighbours_ang": "4 P at 2.575"}, "neighbours_ang": "4 P at 2.526", "move_off_the_site_ang": 0.0, "bader_charge_e": 1.6, "gap_on_a_mesh_that_misses_the_band_edges_eV": 1.6}}, {"height_ang": -8.16, "role": "the reference", "stands_at_eV": 0.0, "r2SCAN": {"without_the_guest": {"stacking": "cubic", "neighbours_ang": "4 P at 2.575"}, "neighbours_ang": "4 P at 2.526", "move_off_the_site_ang": 0.0, "bader_charge_e": 1.6, "gap_on_a_mesh_that_misses_the_band_edges_eV": 1.6}}], "clean_fault_r2SCAN": {"energy_mJ_per_m2": 8.3, "expansion_along_the_normal_ang": 0.007, "volume_for_each_site_ang3": 26.29}, "perfect_crystal_r2SCAN": {"space_group": "F-43m (216)", "unstrained_cell_to_which_the_indices_refer": {"a_ang": 5.946, "b_ang": 5.946, "c_ang": 5.946, "alpha": 90.0, "beta": 90.0, "gamma": 90.0}, "bulk_modulus_at_fixed_shape_and_sites_GPa": 70, "unstrained_gap_on_its_own_denser_mesh_eV": 0.94}, "structures_r2SCAN": {"about": "The atoms are those nearest the guest, in Å from it, with z along the fault's normal.", "cell_ang": [[12.614, -7.283, 0.0], [0.0, 14.566, 0.0], [0.0, 0.0, 34.347]], "at_a_height_of_-1.29_ang": ["Mg 0.000 0.000 0.000", "P 2.061 1.190 -0.853", "P 0.000 -2.381 -0.853", "P -2.062 1.190 -0.855", "P -0.001 0.000 2.532", "In 2.068 1.194 3.418", "In -0.001 -2.390 3.418", "In -2.070 1.195 3.417", "In 2.110 3.604 -0.030", "In 4.175 0.027 -0.030", "In -2.066 -3.629 -0.031", "In 2.065 -3.629 -0.030", "In -4.177 0.027 -0.031", "In -2.112 3.604 -0.030", "In 2.107 1.218 -3.399", "In -0.001 -2.434 -3.399", "In -2.109 1.218 -3.400"], "at_the_reference": ["Mg 0.000 0.000 0.000", "P 2.062 1.190 -0.842", "P 0.000 -2.382 -0.842", "P -0.001 0.000 2.527", "P -2.064 1.190 -0.843", "In -0.001 2.387 3.416", "In -2.069 -1.194 3.416", "In 2.067 -1.194 3.416", "In -0.001 -2.434 -3.389", "In 2.107 1.219 -3.389", "In -2.110 1.218 -3.389", "In 2.108 3.603 -0.023", "In 4.175 0.025 -0.022", "In 2.065 -3.629 -0.022", "In -2.067 -3.628 -0.023", "In -2.111 3.603 -0.023", "In -4.176 0.025 -0.022"]}, "run_times": ["r²SCAN relaxation of the perfect crystal, in VASP (2 atoms): 128 s on 16 vCPUs (AMD EPYC).", "r²SCAN relaxation of a fault, with single points of it and of the perfect crystal, in VASP, 2 runs (20 to 40 atoms): 197 to 671 s each on 32 vCPUs (AMD EPYC).", "a search of a guest's sites and forms on the learned potential PET-MAD (240 atoms): 83 s on 16 vCPUs (AMD EPYC).", "r²SCAN runs of the wide cell without a guest, in VASP, 2 runs (240 atoms): 1,088 to 3,933 s each on 32 vCPUs (AMD EPYC, Intel Xeon).", "r²SCAN relaxation and single point of a guest at one site, in VASP, 5 runs (240 atoms): 2,658 to 3,676 s each on 32 vCPUs (AMD EPYC).", "HSE06 single points on r²SCAN's structures, in VASP, 4 runs (240 atoms): 5,786 to 7,953 s each on 32 vCPUs (AMD EPYC).", "PBEsol search for the perfect crystal's volume, in VASP (2 atoms): 20 s on 16 vCPUs (AMD EPYC).", "PBEsol single points on r²SCAN's structures, in VASP, 4 runs (240 atoms): 445 to 634 s each on 32 vCPUs (AMD EPYC, Intel Xeon)."]}